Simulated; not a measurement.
{"formula": "La2Ni9Si", "space_group": "Cmmm", "property": "orbital make-up of the electronic states", "method": {"name": "r²SCAN, with Löwdin's projections of the states", "program": "our DFT code", "known_error": "In our tests on 61 crystals, our DFT code and VASP agreed within 0.05 eV on a centre and 1 point on a share nine times in ten, but another choice of orbitals often changes a share by 10 to 60% of itself, and typically moves a centre by 0.1 eV, or by 0.3 for an early metal's d and 0.7 for a metal's p."}, "notes": ["Our DFT code projects the states on free atoms' orbitals, made orthogonal by Löwdin's method, and our own script averages over energy, so counts and shares are approximate.", "A shell's centre is the mean energy of the middle 80% of its filled states, over all its element's atoms, and its marks are the means around their 10% and 90% points. Its count includes its share of the bonds, so a formally empty shell has one too.", "Energies are from the Fermi level, and states are counted down to −12 eV, or −17 for La 5d and Si 3p. A shell may have gaps between its marks, so its centre is a mean and needn't be a level. Weight in a distant band can pull a mark far out, and the centre too.", "Densities of states are of both spins, and are converged to about 5%, except beside narrow peaks and in dips. Those at the Fermi level are averaged over about 0.1 eV, so beside a steep edge they take in its tail.", "The rest of the states lies in shells that aren't named, such as most elements' outer s, or in no orbital, as between the atoms. Most metals' empty p shells aren't projected on, so their neighbours' counts and shares take in part of that weight.", "The d shell of La is wide enough to take in part of the neighbours' states, so its weight in the filled states and at the Fermi level can be too high.", "The f shell of La is empty in the free atom, so its count is mixed in from other states, and its weight in the filled states and at the Fermi level depends much on the projection."], "caution": "The crystal's structure or ground state is in some doubt; see the notes after the results.", "values": {"filled_shells": {"La 5d": {"electrons_per_atom": 2.5, "centre_eV": -2.9, "lower_mark_eV": -5.5, "upper_mark_eV": -0.8}, "La 4f": {"electrons_per_atom": 0.3, "centre_eV": -1.88, "lower_mark_eV": -3.7, "upper_mark_eV": -0.5}, "Ni 3d": {"electrons_per_atom": 8.9, "centre_eV": -1.84, "lower_mark_eV": -3.4, "upper_mark_eV": -0.6}, "Si 3p": {"electrons_per_atom": 3.1, "centre_eV": -4.04, "lower_mark_eV": -6.2, "upper_mark_eV": -1.1}}, "states_at_the_fermi_level_per_eV_per_atom": 0.69, "mean_states_per_eV_per_atom_in_ranges_from_the_fermi_level": {"−1.5 to 0 eV": 2.0, "−0.3 to 0 eV": 0.8, "0 to 0.3 eV": 0.58, "0 to 1.5 eV": 0.57}, "shares_at_the_fermi_level_percent": {"Ni 3d": 76, "La 5d": 7, "Si 3p": 4, "La 4f": 1, "the rest": 11}, "states_at_the_fermi_level_per_eV_per_atom_of_its_element": {"La 5d": 0.3, "La 4f": 0.047, "Ni 3d": 0.7, "Si 3p": 0.37}}, "structure": {"cell": {"a": 5.088, "b": 8.367, "c": 7.898}, "sites": [["La", "4k", 0, 0, 0.2407], ["Ni", "2b", 0.5, 0, 0], ["Ni", "4e", 0.25, 0.25, 0], ["Ni", "4f", 0.25, 0.25, 0.5], ["Ni", "8n", 0, 0.339, 0.2517], ["Si", "2c", 0.5, 0, 0.5]], "relaxed_in": "r²SCAN", "starting_structure": "a guess, made by putting other elements into another crystal's structure, and relaxing or resizing it with learned potentials"}, "ground_state": {"method": "r²SCAN", "program": "our DFT code", "energy_above_hull_meV_per_atom": 2, "magnetic_order": "ferromagnetic"}, "notes_on_the_results": {"notes": ["Within 1.5 eV of the Fermi level the density of states, per eV and atom and averaged over about 0.1 eV, is highest (3.21) at −1.00 eV. Within 1.5 eV of the Fermi level it is lowest (0.43) at +0.45 eV.", "The remaining notes are on the crystal's structure and ground state.", "DFT often gives a metal weak moments that the real one lacks, so this one's may not be real."]}, "run_times": {"this_property": ["Our DFT code, r²SCAN single point with density of states (12 atoms, 320 k-points, 2,025-point k-mesh for the density of states, spin-polarised): 82 s on 16 vCPUs (AMD EPYC)."]}}